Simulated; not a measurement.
{"formula": "V4WS8", "space_group": "P6_3/mmc", "property": "a calculation that gave no result", "of": {"calculation": "the electrons' response", "settings": {"functional": "hse06"}}, "method": {"name": "the electrons' response in HSE06, for the crystal as relaxed in r²SCAN", "program": "dft"}, "notes": ["The remaining notes are on the crystal's structure and ground state.", "The magnetic orders were compared without spin–orbit coupling, which is strong on W, and can change which is lowest.", "r²SCAN can give a metal moments that are too large, or that the real one lacks, and can choose the wrong order."], "caution": "The crystal's structure or ground state is in some doubt; see the notes after the results.", "structure": {"cell": {"a": 6.439, "c": 11.948}, "sites": [["W", "2a", 0, 0, 0], ["V", "2b", 0, 0, 0.25], ["V", "6h", 0.4916, 0.9832, 0.25], ["S", "4f", "1/3", "2/3", 0.124], ["S", "12k", 0.167, 0.334, 0.6284]], "relaxed_in": "r²SCAN", "starting_structure": "a guess, made by putting other elements into a known structure and scaling its cell"}, "ground_state": {"method": "r²SCAN", "program": "dft", "energy_above_hull_meV_per_atom": 164, "magnetic_order": "ferrimagnetic", "kind_of_order_is_decided_in_this_method": false}, "notes_on_the_results": {"notes": ["The electrons settled in another magnetic state.", "The remaining notes are on the crystal's structure and ground state.", "The magnetic order is undecided, since the lowest states are too close to rank with confidence.", "In its magnetic order, a distortion shifts atoms by up to 0.01 Å, which is averaged out in the structure that is given.", "The ground state's bands, in r²SCAN, touch or overlap only slightly, and that functional can close a real gap."]}, "run_times": {"this_calculation": ["HSE06 single point (26 atoms, 24 k-points, spin-polarised): 1.8 min on 16 vCPUs (AMD EPYC).", "HSE06 DFPT permittivity and Born charges with their ground state (26 atoms, 24 k-points, spin-polarised): 4.2 h on 32 vCPUs (Intel Xeon).", "Together these used 133 vCPU-hours."]}}